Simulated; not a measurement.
{"material": "I4/mmm CsAuCl₃(001) on I-4 ZnGa₂S₄(100)", "family": "junctions of semiconductors and insulators", "design": {"substrate": "ZnGa2S4", "film": "CsAuCl3", "fit": 1}, "method": "One abrupt interface between two stoichiometric slabs in vacuum, at 0 K, with the film strained to the substrate. Indices are on the axes of each space group's standard setting. Each crystal was relaxed beforehand in r²SCAN+rVV10 in VASP. The learned potential PET-MAD ranked its faces and endings, and with D3 chose the arrangement, and but for magnetic metals and some other magnets set the film's thinning and inner displacements and each slab's far face, which DFT holds as they are. r²SCAN+rVV10 in our DFT code (PAW, 480 eV, dipole correction) relaxed up to 6 Å on each side of the interface, and the same atoms of each slab alone, for up to three pairs of endings. The values are those of the pair with the highest work of separation less the cost of its two cuts, which is the potential's less what the bare slabs gain in DFT. Band edges are those of the unstrained bulk crystals in HSE06, plus any spin–orbit shift from r²SCAN in VASP, lined up by the atoms' potentials in each slab's middle, and followed to the interface along any field there.", "check_against_measurements": {"summary": "The valence offsets were compared with published measurements on 103 pairs, whatever face was measured, and the conduction offsets on 40, many of them derived from measured gaps. They were 0.91 and 0.93 eV off (root mean square). Half of the valence offsets were within 0.38 eV, but 19 missed by over 1 eV, and the worst by 3.9 eV. Sorted afterwards, those with a face that is said to be made neutral by a partly filled plane, or with a warning of a field, did no better than predicting no change, and those with a gap of over 6 eV were about 1.2 eV off. The work and the dipole are unchecked. About a fifth of the library was added after this comparison: most of its magnets, ordered alloys and semimetals, every crystal of over 24 atoms, and those with Pr, Nd or a noble gas.", "properties": {"valence offset": {"bar": "missed, with a mean error in a change of 0.92 eV, against a bar of 0.35 and 1.76 for predicting no change", "least_change_taken_as_resolved": "0.95 eV"}, "conduction offset": {"bar": "missed, with a mean error in a change of 0.70 eV, against a bar of 0.35 and 1.42 for predicting no change", "least_change_taken_as_resolved": "0.95 eV"}}}, "known_limit": "Our DFT code often warns that a k-mesh, which is shifted off Γ, lacks the crystal's symmetry. For 107 bulk crystals with that warning, the HSE06 gaps were within 0.1 eV of VASP's. Its effect on the slabs is untested.", "warnings": ["Nothing tests how far the two crystals would react in time, or whether this interface could be grown. Other faces, endings or oxygen contents can give very different values."], "caution": "Some of these results are doubtful; see the notes after them.", "substrate": {"formula": "ZnGa2S4", "space_group": "I-4", "lattice_lengths_A": [5.279, 5.279, 10.337], "face": "(100)", "cells_in_the_ending": 1, "outer_planes_before_relaxing": "S₂, ZnGa₂ at 1.4 Å, S₄ at 2.7 Å (the cut goes through a plane of S₄, and leaves it partly filled, with S₂)", "on_the_relaxed_bare_face": "each element's outermost atom lies at a depth of 0.0 Å for S, 1.2 Å for Ga and 1.7 Å for Zn", "hse06_gap_eV": 3.57, "r2scan_rvv10_gap_without_spin_orbit_coupling_eV": 2.95, "spin_orbit_coupling_included": true, "bare_ionisation_energy_eV": 7.73, "bare_electron_affinity_eV": 4.15}, "film": {"formula": "CsAuCl3", "space_group": "I4/mmm", "lattice_lengths_A": [7.327, 7.327, 10.779], "face": "(001)", "cells_in_the_ending": 1, "outer_planes_before_relaxing": "Cs, Cl at 0.4 Å, Au₂Cl₄ at 2.7 Å (the cut goes through a plane of Cs₂, and leaves it partly filled, with Cs)", "on_the_relaxed_bare_face": "each element's outermost atom lies at a depth of 0.0 Å for Cl, 0.2 Å for Cs and 2.3 Å for Au", "note": "The lattice lengths are the unstrained crystal's, and the bare levels the strained film's.", "hse06_gap_eV": 0.84, "r2scan_rvv10_gap_without_spin_orbit_coupling_eV": 0.47, "spin_orbit_coupling_included": true, "bare_ionisation_energy_eV": 5.08, "bare_electron_affinity_eV": 4.24}, "fit": "2 cells of CsAuCl₃(001) on 2 of ZnGa₂S₄(100), with [1-10] along [001], in 109.1 Å² and 198 atoms; the film is strained by +1.9% and −0.2% in the plane and +0.0% along its normal", "values": {"valence_offset_eV": 2.42, "conduction_offset_eV": -0.31, "work_of_separation_J_per_m2": 0.12, "shortest_distance_across_A": 3.49, "interface_dipole_eV": -0.22, "alignment": "straddling (type I), with the lower conduction edge in CsAuCl₃ and the higher valence edge in CsAuCl₃"}, "standard_errors": {}, "definitions": {"valence_offset_eV": "The film's valence edge less the substrate's.", "conduction_offset_eV": "The film's conduction edge less the substrate's.", "work_of_separation_J_per_m2": "The energy to part the interface into two relaxed slabs, with the film still strained.", "shortest_distance_across_A": "The shortest distance between an atom of the substrate and one of the film.", "interface_dipole_eV": "How far joining raises the film's levels against the substrate's, from where a common vacuum level puts them."}, "search": ["the learned potential PET-MAD, with D3's dispersion, relaxed 32 placings, and has a work of separation of 0.14 J/m² for this one", "ZnGa₂S₄ ends, before relaxing and in one cell of its face, in S₂, ZnGa₂ at 1.4 Å, S₄ at 2.7 Å (the cut goes through a plane of S₄, and leaves it partly filled, with S₂)", "CsAuCl₃ ends, before relaxing and in one cell of its face, in Cs, Cl at 0.4 Å, Au₂Cl₄ at 2.7 Å (the cut goes through a plane of Cs₂, and leaves it partly filled, with Cs)"], "other_endings": [], "bonding": "shortest distance across 3.49 Å (Cl–S, the film's atom first); contacts within 1.17 times their covalent radii and 0.7 Å of both atoms' shortest: Cs–S 3.7 per nm² at 3.61–3.73 Å, Cs–Ga 0.9 per nm² at 4.23 Å", "structure": {"cell_A": [[0.0, 10.337, 0.0], [-10.558, 0.0, 0.0], [0.0, 0.0, 61.44]], "symbols": "S S Zn Ga Ga S S S S Zn Ga Ga S S S S Zn Ga Ga S S S S Zn Ga Ga S S S S Zn Ga Ga S S S S Zn Ga Ga S S S S Zn Ga Ga S S S S Zn Ga Ga S S S S Zn Ga Ga S S S S Zn Ga Ga S S S S Zn Ga Ga S S S S Zn Ga Ga S S S S Zn Ga Ga S S S S Zn Ga Ga S S Cs Cl Au Au Cl Cl Cl Cl Cl Cs Cs Cl Au Au Cl Cl Cl Cl Cl Cs Cs Cl Au Au Cl Cl Cl Cl Cl Cs Cs Cl Au Au Cl Cl Cl Cl Cl Cs Cs Cl Au Au Cl Cl Cl Cl Cl Cs Cs Cl Au Au Cl Cl Cl Cl Cl Cs Cs Cl Au Au Cl Cl Cl Cl Cl Cs Cs Cl Au Au Cl Cl Cl Cl Cl Cs Cs Cl Au Au Cl Cl Cl Cl Cl Cs Cs Cl Au Au Cl Cl Cl Cl Cl Cs", "substrate_atoms": 98, "positions_from_the_learned_potential_A": [[-3.91, 1.21, 6.97], [-1.36, 3.96, 7.08], [-10.25, 0.4, 8.7], [-0.33, 4.75, 8.81], [-2.67, 2.52, 8.21], [-1.33, 6.54, 9.73], [-3.9, 8.98, 9.77], [-3.91, 3.78, 9.82], [-1.38, 1.4, 9.83], [-2.66, 5.21, 11.15], [-2.61, 10.33, 11.12], [-10.54, 7.77, 11.12], [-3.97, 1.34, 12.39], [-1.27, 3.83, 12.43], [-1.37, 8.98, 12.46], [-3.95, 6.54, 12.52], [0.0, 0.0, 13.77], [0.0, 5.17, 13.77], [-2.64, 2.58, 13.77], [-1.34, 6.52, 15.03], [-3.9, 8.98, 15.07], [-4.02, 3.81, 15.1], [-1.3, 1.36, 15.15], [-2.64, 5.17, 16.41], [-2.64, 0.0, 16.41], [0.0, 7.75, 16.41], [-3.98, 1.36, 17.67], [-1.26, 3.81, 17.71], [-1.38, 8.98, 17.74], [-3.94, 6.52, 17.79], [0.0, 0.0, 19.05], [0.0, 5.17, 19.05], [-2.64, 2.58, 19.05], [-1.32, 6.56, 20.29], [-3.91, 8.98, 20.35], [-4.02, 3.83, 20.39], [-1.31, 1.34, 20.43], [-2.64, 5.24, 21.63], [-2.66, 10.32, 21.69], [-0.01, 7.77, 21.69], [-3.9, 1.39, 22.97], [-1.36, 3.79, 22.91], [-1.39, 8.97, 23.06], [-3.95, 6.55, 23.1], [-5.58, 0.38, 24.09], [-4.95, 4.77, 24.02], [-2.57, 2.55, 24.52], [-3.84, 3.99, 25.71], [-1.36, 1.28, 25.82], [-9.18, 1.21, 6.97], [-6.63, 3.96, 7.08], [-4.97, 0.4, 8.7], [-5.61, 4.75, 8.81], [-7.95, 2.52, 8.21], [-6.61, 6.54, 9.73], [-9.17, 8.98, 9.77], [-9.19, 3.78, 9.82], [-6.66, 1.4, 9.83], [-7.94, 5.21, 11.15], [-7.89, 10.33, 11.12], [-5.26, 7.77, 11.12], [-9.25, 1.34, 12.39], [-6.55, 3.83, 12.43], [-6.65, 8.98, 12.46], [-9.23, 6.54, 12.52], [-5.28, 0.0, 13.77], [-5.28, 5.17, 13.77], [-7.92, 2.58, 13.77], [-6.62, 6.52, 15.03], [-9.18, 8.98, 15.07], [-9.3, 3.81, 15.1], [-6.58, 1.36, 15.15], [-7.92, 5.17, 16.41], [-7.92, 0.0, 16.41], [-5.28, 7.75, 16.41], [-9.26, 1.36, 17.67], [-6.54, 3.81, 17.71], [-6.66, 8.98, 17.74], [-9.22, 6.52, 17.79], [-5.28, 0.0, 19.05], [-5.28, 5.17, 19.05], [-7.92, 2.58, 19.05], [-6.61, 6.54, 20.3], [-9.18, 8.99, 20.36], [-9.29, 3.83, 20.39], [-6.59, 1.34, 20.44], [-7.9, 5.21, 21.67], [-7.94, 0.0, 21.7], [-5.3, 7.77, 21.68], [-9.16, 1.38, 23.03], [-6.66, 3.8, 23.05], [-6.67, 8.97, 23.04], [-9.23, 6.54, 23.1], [-0.3, 0.37, 24.12], [-10.24, 4.72, 23.96], [-7.87, 2.51, 24.65], [-9.27, 3.92, 25.72], [-6.64, 1.15, 25.84], [-3.87, 1.33, 54.23], [-6.52, 3.91, 54.47], [-6.51, 3.91, 52.16], [-1.23, 3.91, 52.02], [-9.45, 3.9, 52.0], [-3.58, 3.93, 52.01], [-1.22, 6.27, 52.01], [-1.25, 1.55, 52.01], [-6.51, 3.91, 49.83], [-3.88, 6.5, 49.36], [-3.88, 1.33, 49.3], [-1.24, 3.92, 48.96], [-1.24, 3.92, 46.65], [-6.52, 3.91, 46.65], [-4.16, 3.9, 46.66], [-8.87, 3.93, 46.66], [-1.22, 1.1, 46.65], [-1.25, 6.72, 46.65], [-1.23, 3.91, 44.34], [-3.88, 1.33, 43.96], [-3.88, 6.5, 43.96], [-6.52, 3.92, 43.57], [-6.51, 3.92, 41.26], [-1.24, 3.91, 41.26], [-9.44, 3.9, 41.27], [-3.59, 3.93, 41.27], [-1.22, 6.27, 41.26], [-1.25, 1.55, 41.26], [-6.51, 3.91, 38.96], [-3.88, 6.5, 38.57], [-3.88, 1.33, 38.57], [-1.24, 3.92, 38.18], [-1.24, 3.92, 35.87], [-6.52, 3.91, 35.87], [-4.16, 3.9, 35.88], [-8.87, 3.93, 35.88], [-1.22, 1.1, 35.87], [-1.25, 6.72, 35.87], [-1.23, 3.91, 33.57], [-3.86, 1.34, 33.2], [-3.88, 6.49, 33.12], [-6.53, 3.94, 32.72], [-6.54, 4.0, 30.41], [-1.25, 3.85, 30.48], [-9.47, 3.85, 30.5], [-3.59, 3.88, 30.53], [-1.23, 6.2, 30.54], [-1.27, 1.5, 30.47], [-6.55, 4.08, 28.11], [-3.97, 1.32, 28.24], [-9.15, 6.5, 54.23], [-1.24, 9.08, 54.47], [-1.23, 9.08, 52.16], [-6.51, 9.08, 52.02], [-4.17, 9.06, 52.0], [-8.86, 9.09, 52.01], [-6.5, 1.1, 52.01], [-6.53, 6.72, 52.01], [-1.23, 9.08, 49.83], [-9.16, 1.33, 49.36], [-9.15, 6.5, 49.3], [-6.52, 9.08, 48.96], [-6.51, 9.08, 46.65], [-1.24, 9.08, 46.65], [-9.44, 9.07, 46.66], [-3.59, 9.09, 46.66], [-6.5, 6.27, 46.65], [-6.53, 1.55, 46.65], [-6.51, 9.08, 44.34], [-9.16, 6.5, 43.96], [-9.15, 1.33, 43.96], [-1.24, 9.08, 43.57], [-1.24, 9.08, 41.26], [-6.52, 9.08, 41.26], [-4.16, 9.07, 41.27], [-8.87, 9.09, 41.27], [-6.5, 1.1, 41.26], [-6.53, 6.72, 41.26], [-1.23, 9.08, 38.96], [-9.16, 1.33, 38.57], [-9.15, 6.5, 38.57], [-6.52, 9.08, 38.18], [-6.51, 9.08, 35.87], [-1.24, 9.08, 35.87], [-9.44, 9.07, 35.88], [-3.59, 9.09, 35.88], [-6.5, 6.27, 35.87], [-6.53, 1.55, 35.87], [-6.51, 9.08, 33.57], [-9.15, 6.51, 33.22], [-9.17, 1.33, 33.12], [-1.24, 9.07, 32.7], [-1.24, 9.0, 30.38], [-6.53, 9.13, 30.51], [-4.19, 9.1, 30.55], [-8.87, 9.13, 30.51], [-6.53, 1.15, 30.55], [-6.54, 6.78, 30.54], [-1.26, 8.89, 28.08], [-9.17, 6.51, 28.28]], "relaxed_positions_A": [[-3.91, 1.21, 6.97], [-1.36, 3.96, 7.08], [-10.25, 0.4, 8.7], [-0.33, 4.75, 8.81], [-2.67, 2.52, 8.21], [-1.33, 6.54, 9.73], [-3.9, 8.98, 9.77], [-3.91, 3.78, 9.82], [-1.38, 1.4, 9.83], [-2.66, 5.21, 11.15], [-2.61, 10.33, 11.12], [-10.54, 7.77, 11.12], [-3.97, 1.34, 12.39], [-1.27, 3.83, 12.43], [-1.37, 8.98, 12.46], [-3.95, 6.54, 12.52], [0.0, 0.0, 13.77], [0.0, 5.17, 13.77], [-2.64, 2.58, 13.77], [-1.34, 6.52, 15.03], [-3.9, 8.98, 15.07], [-4.02, 3.81, 15.1], [-1.3, 1.36, 15.15], [-2.64, 5.17, 16.41], [-2.64, 0.0, 16.41], [0.0, 7.75, 16.41], [-3.98, 1.36, 17.67], [-1.26, 3.81, 17.71], [-1.38, 8.98, 17.74], [-3.94, 6.52, 17.79], [0.0, 0.0, 19.05], [0.0, 5.17, 19.05], [-2.64, 2.58, 19.05], [-1.33, 6.56, 20.28], [-3.9, 8.97, 20.34], [-4.02, 3.83, 20.38], [-1.31, 1.34, 20.42], [-2.63, 5.24, 21.64], [-2.66, 10.32, 21.69], [-0.01, 7.77, 21.69], [-3.9, 1.39, 22.94], [-1.36, 3.79, 22.9], [-1.38, 8.97, 23.05], [-3.96, 6.55, 23.09], [-5.57, 0.4, 24.09], [-4.96, 4.76, 24.04], [-2.57, 2.55, 24.53], [-3.84, 3.98, 25.71], [-1.37, 1.26, 25.81], [-9.18, 1.21, 6.97], [-6.63, 3.96, 7.08], [-4.97, 0.4, 8.7], [-5.61, 4.75, 8.81], [-7.95, 2.52, 8.21], [-6.61, 6.54, 9.73], [-9.17, 8.98, 9.77], [-9.19, 3.78, 9.82], [-6.66, 1.4, 9.83], [-7.94, 5.21, 11.15], [-7.89, 10.33, 11.12], [-5.26, 7.77, 11.12], [-9.25, 1.34, 12.39], [-6.55, 3.83, 12.43], [-6.65, 8.98, 12.46], [-9.23, 6.54, 12.52], [-5.28, 0.0, 13.77], [-5.28, 5.17, 13.77], [-7.92, 2.58, 13.77], [-6.62, 6.52, 15.03], [-9.18, 8.98, 15.07], [-9.3, 3.81, 15.1], [-6.58, 1.36, 15.15], [-7.92, 5.17, 16.41], [-7.92, 0.0, 16.41], [-5.28, 7.75, 16.41], [-9.26, 1.36, 17.67], [-6.54, 3.81, 17.71], [-6.66, 8.98, 17.74], [-9.22, 6.52, 17.79], [-5.28, 0.0, 19.05], [-5.28, 5.17, 19.05], [-7.92, 2.58, 19.05], [-6.61, 6.54, 20.29], [-9.18, 8.98, 20.35], [-9.29, 3.83, 20.39], [-6.59, 1.34, 20.43], [-7.89, 5.21, 21.68], [-7.94, -0.0, 21.71], [-5.29, 7.76, 21.68], [-9.16, 1.39, 23.01], [-6.65, 3.8, 23.05], [-6.66, 8.97, 23.03], [-9.24, 6.54, 23.1], [-0.29, 0.38, 24.13], [-10.24, 4.71, 23.98], [-7.87, 2.51, 24.67], [-9.25, 3.94, 25.73], [-6.64, 1.14, 25.84], [-3.88, 1.33, 54.2], [-6.53, 3.91, 54.44], [-6.52, 3.91, 52.13], [-1.24, 3.91, 51.99], [-9.46, 3.9, 51.97], [-3.59, 3.93, 51.98], [-1.23, 6.27, 51.98], [-1.26, 1.55, 51.98], [-6.52, 3.91, 49.81], [-3.89, 6.5, 49.34], [-3.89, 1.33, 49.27], [-1.25, 3.92, 48.93], [-1.25, 3.92, 46.63], [-6.52, 3.91, 46.63], [-4.17, 3.9, 46.63], [-8.88, 3.93, 46.63], [-1.23, 1.1, 46.62], [-1.26, 6.72, 46.62], [-1.24, 3.91, 44.32], [-3.89, 1.33, 43.93], [-3.89, 6.5, 43.93], [-6.53, 3.92, 43.54], [-6.52, 3.92, 41.24], [-1.25, 3.91, 41.24], [-9.45, 3.9, 41.24], [-3.6, 3.93, 41.24], [-1.23, 6.27, 41.23], [-1.26, 1.55, 41.23], [-6.52, 3.91, 38.93], [-3.89, 6.5, 38.54], [-3.89, 1.33, 38.54], [-1.25, 3.92, 38.15], [-1.25, 3.92, 35.85], [-6.52, 3.91, 35.85], [-4.17, 3.9, 35.85], [-8.88, 3.93, 35.85], [-1.23, 1.1, 35.84], [-1.26, 6.72, 35.84], [-1.24, 3.91, 33.54], [-3.88, 1.33, 33.21], [-3.88, 6.49, 33.13], [-6.53, 3.93, 32.71], [-6.54, 3.98, 30.4], [-1.25, 3.86, 30.49], [-9.48, 3.86, 30.48], [-3.59, 3.9, 30.52], [-1.25, 6.22, 30.52], [-1.25, 1.5, 30.46], [-6.56, 4.05, 28.08], [-3.95, 1.32, 28.33], [-9.16, 6.5, 54.2], [-1.25, 9.08, 54.44], [-1.24, 9.08, 52.13], [-6.52, 9.08, 51.99], [-4.18, 9.06, 51.97], [-8.87, 9.09, 51.98], [-6.51, 1.1, 51.98], [-6.53, 6.72, 51.98], [-1.24, 9.08, 49.81], [-9.17, 1.33, 49.34], [-9.16, 6.5, 49.27], [-6.53, 9.08, 48.93], [-6.52, 9.08, 46.63], [-1.25, 9.08, 46.63], [-9.45, 9.07, 46.63], [-3.6, 9.09, 46.63], [-6.51, 6.27, 46.62], [-6.54, 1.55, 46.62], [-6.52, 9.08, 44.32], [-9.17, 6.5, 43.93], [-9.16, 1.33, 43.93], [-1.25, 9.08, 43.54], [-1.25, 9.08, 41.24], [-6.52, 9.08, 41.24], [-4.17, 9.07, 41.24], [-8.88, 9.09, 41.24], [-6.51, 1.1, 41.23], [-6.54, 6.72, 41.23], [-1.24, 9.08, 38.93], [-9.17, 1.33, 38.54], [-9.16, 6.5, 38.54], [-6.53, 9.08, 38.15], [-6.52, 9.08, 35.85], [-1.25, 9.08, 35.85], [-9.45, 9.07, 35.85], [-3.6, 9.09, 35.85], [-6.51, 6.27, 35.84], [-6.54, 1.55, 35.84], [-6.52, 9.08, 33.54], [-9.16, 6.5, 33.21], [-9.17, 1.33, 33.14], [-1.25, 9.07, 32.68], [-1.25, 9.02, 30.37], [-6.54, 9.13, 30.52], [-4.2, 9.09, 30.54], [-8.87, 9.14, 30.51], [-6.55, 1.16, 30.52], [-6.53, 6.77, 30.52], [-1.25, 8.92, 28.05], [-9.17, 6.53, 28.36]], "largest_force_eV_per_A": 0.054}, "notes_on_the_results": {"warnings": ["ZnGa₂S₄'s bare levels, and so the dipole, are those of its partly filled plane, and may be far from a real surface's. So may the line-up, where the crystals hardly bond.", "CsAuCl₃'s bare levels, and so the dipole, are those of its partly filled plane, and may be far from a real surface's. So may the line-up, where the crystals hardly bond."]}, "run_times": ["structure search with the learned potential PET-MAD and D3 (198 atoms): 370 s on 16 vCPUs (AMD EPYC).", "r²SCAN+rVV10 potentials and edges of a bulk crystal in our DFT code, 2 runs (7 to 10 atoms): 5 to 8 s each on 16 vCPUs (AMD EPYC).", "HSE06 band edges of a bulk crystal in our DFT code, 2 runs (7 to 10 atoms): 12 s each on 16 vCPUs (AMD EPYC).", "r²SCAN+rVV10 relaxation of a slab in our DFT code, 3 runs (98 to 198 atoms): 105 to 459 s each on 16 vCPUs (AMD EPYC, Intel Xeon).", "r²SCAN+rVV10 single point of a slab in our DFT code, 3 runs (98 to 198 atoms): 35 to 185 s each on 16 vCPUs (AMD EPYC, Intel Xeon)."]}